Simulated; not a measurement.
{"reaction": "Pt(CH3)2(CO) + CH4 → PtH(CH3)3(CO)", "what": "Oxidative addition in the gas: the metal inserts into the C–H bond of CH4.", "about": "One reaction of two uncharged molecules in the gas. The first is a precursor for atomic layer or chemical vapour deposition, a fragment of one or the product of its earlier exchanges, and the other a co-reactant, etchant, by-product or radical that it may meet. Such reactions run where doses overlap, and are only analogues of those on a surface. The reaction was listed by rule, so the same pair may react faster in another way, and its molecules may never have been made. Each is taken as a monomer, though some, such as BH3 and many of Al's, dimerise. Formulas show which atoms are joined, and no multiple bonds.", "method": {"program": "PySCF 2.15.1, in Gaussian basis sets with density fitting. Elements beyond Kr have scalar-relativistic core potentials, and lighter ones no relativity.", "search": "The learned potential OrbMol-v2 searched each molecule's shapes, conformers and spins. It sought the path from random guesses with the bonds half made, and by drawing the free molecules together, and followed each saddle down on both sides. Isomers of one complex are taken to interconvert freely.", "structures": "The lowest few forms of each molecule and the lowest path's saddles were relaxed in ωB97X-D3(BJ), in def2-TZVP with def2-SVP on C and H. So were that path's intermediates, and the reactants' complex and the deepest one where the potential binds them by over 34 kJ/mol, in one whole spin. That functional also gave the harmonic vibrations (by finite differences), the dipoles, the Mayer bond orders and the Hirshfeld charges, whose free atoms are spherical, spin-restricted Hartree–Fock ones.", "energies": "Single points on those structures in def2-TZVPD, with no counterpoise correction. ωB97M-V is the main method, and each molecule has the spin that is lowest in it. Open shells are unrestricted, and so is a singlet saddle, pair's complex or molecule with a partly filled d shell, where ωB97X-D3(BJ) finds that lower. Those states were tested for stability only in that functional, from which the others start. The d⁰ molecules of Cr, Ru and Os were tested too, unless a doubt says otherwise, but are taken as open shells only where all four functionals prefer that by 8 kJ/mol or more, since exact exchange favours it. Other singlet molecules are restricted and untested. r²SCAN has no exact exchange, and usually puts barriers too low. Spin–orbit coupling is left out, but for the levels of free O, OH and halogen atoms, which are from separate first-order PBE0 runs in our DFT code.", "CCSD(T)": "On restricted Hartree–Fock orbitals with a frozen core, in def2-TZVPP, plus MP2's change on going to def2-QZVPP. It isn't extrapolated to a complete basis. Transition metals' outer s and p shells, and the d shells of Ga to Br and In to I, are correlated in these valence bases with no counterpoise correction, which overbinds their saddles and complexes (by up to 26 kJ/mol, or 39%, in a few tests in MP2).", "thermal_terms": "Ideal gases at 1 bar, of rigid rotors with unscaled harmonic vibrations, each in one conformer. The entropy of modes under about 100 cm⁻¹ is damped by Grimme's formula. All the methods share these terms."}, "known_errors": ["Against measurements on small molecules, ωB97M-V missed three of our five marks. Its reaction enthalpies are off by 7 kJ/mol on average (8%) in 27 cases with no transition metal, which passed, and by 20 (24%) in 14 with one, which missed. Its 16 rates of abstraction are off threefold on average, which passed. Its 12 other rates are off twentyfold, and their changes between like cases by 106%, which missed. The worst are its only two of transition metals: Ti(NMe2)4 with NH3 is ten million times too slow, for no known reason, and Fe(CO)4 with H2, which changes spin, 20,000 times too fast. Its 20 activation energies are off by 7 kJ/mol (42%), which missed. In that order CCSD(T), which lacks that Ti case, is off by 6%, 16%, elevenfold, eightfold and 21%. Four more cases have no calculated rate. Nearly all the rates are of silanes and germanes, and none is of Mo, W, Ru, Rh or Ir, nor of an exchange between centres, a silylation, an addition to an oxo or a transfer of O.", "In 47 random cases with a rate, most of them small, a separate search from other random starts gave one over ten times higher in 1 (2%), by 300,000 times, and over ten times lower in 2.", "DFT refines only the potential's lowest saddle for a stage, unless that fails. "], "molecules": {"Pt(CH3)2(CO)": {"spin": "singlet", "charges_e": ["Pt +0.26"], "dipole_D": 0.63, "symmetry_number": 1}, "CH4": {"spin": "singlet", "reacting_bonds": ["C–H 1.10 Å, order 1.00"], "dipole_D": 0.0, "symmetry_number": 12}, "PtH(CH3)3(CO)": {"spin": "singlet", "reacting_bonds": ["Pt–C 2.13 Å, order 0.82", "Pt–H 1.58 Å, order 0.86"], "charges_e": ["Pt +0.38"], "dipole_D": 1.92, "symmetry_number": 1}}, "the_parted_bond_in_the_product": "C–H 2.50 Å, order 0.06", "reaction_enthalpy_at_298_K_kJ_mol": {"ωB97M-V": 122.7, "PW6B95-D3(BJ)": 137.2, "PBE0-D3(BJ)": 125.1, "r²SCAN-D4": 118.2, "CCSD(T)": 116.3, "range": "20.9 kJ/mol, 17% of their mean size", "signs": "agree"}, "of_which_zero_point_kJ_mol": 3.8, "reaction_entropy_at_298_K_J_mol_K": -139.9, "ωB97M-V_reaction_free_energy_at_1_bar_kJ_mol": {"100 °C": 175.2, "200 °C": 189.5, "300 °C": 203.5, "400 °C": 217.4}, "paths": [{"whole_spin": "singlet", "tries": 240, "path": "None was found, which doesn't show that the reaction is slow."}], "doubts": ["Some of these results are doubtful; see the notes after them."], "notes_on_the_results": {"doubts": ["In ωB97X-D3(BJ) PtH(CH3)3(CO) has a singlet form at least 156 kJ/mol lower, in which a new C–H bond has formed, so it may not last."]}, "run_times": ["search over shapes, conformers and spins, with the learned potential OrbMol-v2, 3 runs (5 to 16 atoms): 9 to 95 s each on 4 vCPUs (AMD EPYC, Intel Xeon).", "ωB97X-D3(BJ) relaxations and vibrations, and single points in four functionals, in PySCF, 2 runs (11 to 16 atoms): 239 to 1,630 s each on 8 vCPUs (AMD EPYC, Intel Xeon).", "ωB97X-D3(BJ) relaxations and vibrations, and single points in four functionals, in PySCF (5 atoms): 15 s on 4 vCPUs (AMD EPYC).", "search for a reaction's path, with the learned potential OrbMol-v2, 2 runs (16 atoms): 614 to 1,090 s each on 16 vCPUs (AMD EPYC).", "CCSD(T) in a triple-zeta basis, and MP2 in that and a quadruple-zeta one, in PySCF, 2 runs (11 to 16 atoms): 671 to 1,986 s each on 16 vCPUs (AMD EPYC).", "CCSD(T) in a triple-zeta basis, and MP2 in that and a quadruple-zeta one, in PySCF (5 atoms): 7 s on 4 vCPUs (AMD EPYC)."]}